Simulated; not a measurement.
{"reaction": "Al(CH3CH(CH3)O)(CH3)2 + Si(OH)(OSiH3)3 → Al(OSi(OSiH3)3)(CH3CH(CH3)O)(CH3) + CH4", "site": "Si(OH)(OSiH3)3 stands for a lone silanol. The surface is silica.", "what": "Exchange. It breaks Al–C and H–O, and makes Al–O and H–C.", "abbreviations": {"CH3CH(CH3)O": "isopropoxide"}, "about": "In area-selective deposition, unwanted growth often starts at a few sites or flaws of the surface that should stay bare. This is one first reaction at such a site, of a precursor, a fragment of one, an inhibitor, a co-reactant or a by-product. The second reactant is a small molecule that stands for one site of a surface, and its other groups only cap the bonds that would go on into the solid. It's free in the gas, so it lacks the solid's stiffness, crowding and neighbouring sites, and a cap that bends round and binds can set a value or a trend. Each molecule is taken as a monomer, though some dimerise, as many of Al's do. The entropies and rates are those of two free molecules, so they don't give a chance of sticking to a surface. The reaction was listed by rule, so the same pair may react faster in another way, and its molecules may never have been made. A complex may be held by a cap, and needn't be the lowest. Formulas show which atoms were joined at the start, and no multiple bonds.", "method": {"program": "PySCF 2.15.1, in Gaussian basis sets with density fitting. Elements beyond Kr have scalar-relativistic core potentials, and lighter ones no relativity.", "search": "The learned potential OrbMol-v2 searched each molecule's shapes, conformers and spins. It sought the path from random guesses with the bonds half made, and by drawing the free molecules together, and followed each saddle down on both sides. Isomers of one complex are taken to interconvert freely.", "structures": "The lowest few forms of each molecule and the lowest path's saddles were relaxed in ωB97X-D3(BJ), in def2-TZVP with def2-SVP on C and H. So were that path's intermediates, and the reactants' complex and the deepest one where the potential binds them by over 34 kJ/mol, in one whole spin. That functional also gave the harmonic vibrations (by finite differences), the dipoles, the Mayer bond orders and the Hirshfeld charges, whose free atoms are spherical, spin-restricted Hartree–Fock ones.", "energies": "Single points on those structures in def2-TZVPD, with no counterpoise correction. ωB97M-V is the main method, and each molecule has the spin that is lowest in it. Open shells are unrestricted, and so is a singlet saddle, pair's complex or molecule with a partly filled d shell, where ωB97X-D3(BJ) finds that lower. Those states were tested for stability only in that functional, from which the others start. The d⁰ molecules of Cr, Ru and Os were tested too, unless a doubt says otherwise, but are taken as open shells only where all four functionals prefer that by 8 kJ/mol or more, since exact exchange favours it. Other singlet molecules are restricted and untested. r²SCAN has no exact exchange, and usually puts barriers too low. Spin–orbit coupling is left out, but for the levels of free O, OH and halogen atoms, which are from separate first-order PBE0 runs in our DFT code.", "thermal_terms": "Ideal gases at 1 bar, of rigid rotors with unscaled harmonic vibrations, each in one conformer. The entropy of modes under about 100 cm⁻¹ is damped by Grimme's formula. All the methods share these terms.", "rates": "Transition-state theory from the free reactants over each saddle, with Eckart's tunnelling. That is in series with their meeting, as hard spheres 5 Å across, and with the products' parting, by detailed balance with such a meeting (or for a single product, with its falling apart at kT/h). They're forward rates, in the limit of high pressure, with any complex in a steady state. An error of 10 kJ/mol changes one eightfold at 300 °C. The shared entropies' error can be tenfold too, and isn't in the spread."}, "known_errors": ["Against measurements on small molecules, ωB97M-V missed three of our five marks. Its reaction enthalpies are off by 7 kJ/mol on average (8%) in 27 cases with no transition metal, which passed, and by 20 (24%) in 14 with one, which missed. Its 16 rates of abstraction are off threefold on average, which passed. Its 12 other rates are off twentyfold, and their changes between like cases by 106%, which missed. The worst are its only two of transition metals: Ti(NMe2)4 with NH3 is ten million times too slow, for no known reason, and Fe(CO)4 with H2, which changes spin, 20,000 times too fast. Its 20 activation energies are off by 7 kJ/mol (42%), which missed. In that order CCSD(T), which lacks that Ti case, is off by 6%, 16%, elevenfold, eightfold and 21%. Four more cases have no calculated rate. Nearly all the rates are of silanes and germanes, and none is of Mo, W, Ru, Rh or Ir, nor of an exchange between centres, a silylation, an addition to an oxo or a transfer of O.", "In 47 random cases with a rate, most of them small, a separate search from other random starts gave one over ten times higher in 1 (2%), by 300,000 times, and over ten times lower in 2.", "DFT refines only the potential's lowest saddle for a stage, unless that fails. ", "No site's model was checked against a measurement on a surface. So a small difference between two sites may be chance."], "molecules": {"Al(CH3CH(CH3)O)(CH3)2": {"spin": "singlet", "reacting_bonds": ["Al–C 1.95 Å, order 1.08"], "charges_e": ["Al +0.61"], "dipole_D": 0.99, "symmetry_number": 1}, "Si(OH)(OSiH3)3": {"spin": "singlet", "reacting_bonds": ["H–O 0.96 Å, order 0.93"], "dipole_D": 0.85, "symmetry_number": 1}, "Al(OSi(OSiH3)3)(CH3CH(CH3)O)(CH3)": {"spin": "singlet", "reacting_bonds": ["Al–O 1.72 Å, order 1.05"], "charges_e": ["Al +0.58"], "dipole_D": 3.42, "symmetry_number": 1}, "CH4": {"spin": "singlet", "reacting_bonds": ["H–C 1.10 Å, order 1.00"], "dipole_D": 0.0, "symmetry_number": 12}}, "reaction_enthalpy_at_298_K_kJ_mol": {"ωB97M-V": -181.2, "PW6B95-D3(BJ)": -191.7, "PBE0-D3(BJ)": -177.0, "r²SCAN-D4": -185.5, "range": "14.7 kJ/mol, 8% of their mean size", "signs": "agree"}, "of_which_zero_point_kJ_mol": 7.7, "reaction_entropy_at_298_K_J_mol_K": -119.3, "ωB97M-V_reaction_free_energy_at_1_bar_kJ_mol": {"100 °C": -137.4, "200 °C": -126.4, "300 °C": -115.3, "400 °C": -104.3}, "paths": [{"whole_spin": "singlet", "tries": 224, "path": "The lowest found. A lower one may exist.", "stages": [{"saddle_between": "the reactants' complex and the products' complex, by descents on the potential, whose saddle is like this one", "imaginary_mode_cm-1": "1203i", "enthalpy_over_the_free_reactants_at_298_K_kJ_mol": {"ωB97M-V": -42.2, "PW6B95-D3(BJ)": -47.9, "PBE0-D3(BJ)": -48.1, "r²SCAN-D4": -54.5, "range": "12.3 kJ/mol, 26% of their mean size", "signs": "agree"}, "of_which_zero_point_kJ_mol": 2.1, "entropy_at_298_K_J_mol_K": -260.8, "parting": ["Al–C 2.10 Å, order 0.75", "H–O 1.16 Å, order 0.45"], "forming": ["Al–O 1.87 Å, order 0.64", "H–C 1.52 Å, order 0.37"], "other_bonds_between_the_two": ["Al–H 1.80 Å, order 0.15"], "charge_on_the_first_reactants_atoms_e": 0.05, "structure_Å": "Al 0.00 0.00 0.00; C -0.40 -1.83 -0.94; H -0.47 -2.62 -0.18; H 0.60 -1.87 -1.40; H -1.08 -2.12 -1.77; C 0.50 -0.23 1.86; H -0.23 -0.86 2.40; H 0.57 0.73 2.39; H 1.49 -0.73 1.96; C 2.72 2.11 0.03; H 2.66 1.47 0.92; H 3.78 2.38 -0.12; H 2.17 3.04 0.23; C 2.16 1.40 -1.20; H 2.26 2.07 -2.07; C 2.92 0.11 -1.49; H 3.99 0.31 -1.68; H 2.86 -0.58 -0.63; H 2.50 -0.40 -2.38; O 0.77 1.14 -1.05; O -1.80 0.31 -0.42; H -1.44 -0.74 -0.79; Si -2.33 1.38 -1.55; O -3.93 1.23 -1.68; Si -4.98 1.07 -2.94; H -4.72 2.12 -3.96; H -4.84 -0.27 -3.56; H -6.35 1.23 -2.40; O -1.68 1.01 -2.99; Si -0.33 1.37 -3.87; H 0.64 0.26 -3.81; H -0.78 1.52 -5.27; H 0.28 2.64 -3.42; O -1.95 2.87 -1.08; Si -0.86 3.71 -0.18; H -0.43 2.90 0.99; H -1.55 4.93 0.31; H 0.31 4.11 -1.00"}], "lowest_complexes_found": [{"what": "the reactants' complex", "enthalpy_over_the_free_reactants_at_298_K_kJ_mol": {"ωB97M-V": -99.3, "PW6B95-D3(BJ)": -103.9, "PBE0-D3(BJ)": -93.7, "r²SCAN-D4": -94.5, "range": "10.2 kJ/mol, 10% of their mean size", "signs": "agree"}, "entropy_at_298_K_J_mol_K": -247.5, "parting": ["Al–C 1.96 Å, order 1.14", "H–O 0.96 Å, order 0.90"], "forming": ["Al–O 1.96 Å, order 0.48", "H–C 3.30 Å, order 0.00"], "charge_on_the_first_reactants_atoms_e": -0.17}]}], "rates": {"°C": [100, 200, 300, 400], "log10_rate_constant_cm3_per_molecule_and_s": {"ωB97M-V": [-14.1, -15.0, -15.6, -16.0], "PW6B95-D3(BJ)": [-13.2, -14.4, -15.1, -15.5], "PBE0-D3(BJ)": [-13.2, -14.4, -15.1, -15.5], "r²SCAN-D4": [-12.3, -13.7, -14.5, -15.0], "range": [1.8, 1.3, 1.1, 1.0]}, "ωB97M-V_log10_chance_per_collision": [-4.5, -5.5, -6.1, -6.5], "ωB97M-V_limited_at_300_°C_by": "a saddle", "ωB97M-V_tunnelling_factor_at_the_highest_saddle": [1.0, 1.0, 1.0, 1.0]}, "doubts": ["Some of these results are doubtful; see the notes after them."], "notes_on_the_results": {"doubts": ["In the product the new group has bent back and binds the metal again (Al–H 2.09 Å, order 0.19), which lowers its enthalpy and entropy. A surface may not allow that, unless it's by a neighbouring group of the site itself.", "Its highest saddle lies below the free reactants in electronic energy, where transition-state theory overstates the rate. No barrier was sought on the way into the complex before it."]}, "run_times": ["search over shapes, conformers and spins, with the learned potential OrbMol-v2, 3 runs (5 to 20 atoms): 9 to 70 s each on 4 vCPUs (AMD EPYC, Intel Xeon).", "ωB97X-D3(BJ) relaxations and vibrations, and single points in four functionals, in PySCF (20 atoms): 726 s on 8 vCPUs (AMD EPYC).", "ωB97X-D3(BJ) relaxations and vibrations, and single points in four functionals, in PySCF (18 atoms): 841 s on 16 vCPUs (AMD EPYC).", "search over shapes, conformers and spins, with the learned potential OrbMol-v2 (33 atoms): 222 s on 16 vCPUs (AMD EPYC).", "ωB97X-D3(BJ) relaxations and vibrations, and single points in four functionals, in PySCF (33 atoms): 5,458 s on 32 vCPUs (AMD EPYC).", "ωB97X-D3(BJ) relaxations and vibrations, and single points in four functionals, in PySCF (5 atoms): 15 s on 4 vCPUs (AMD EPYC).", "search for a reaction's path, with the learned potential OrbMol-v2, 2 runs (38 atoms): 1,521 to 1,849 s each on 16 vCPUs (AMD EPYC).", "ωB97X-D3(BJ) saddle search and vibrations, and single points in four functionals, in PySCF (38 atoms): 6,197 s on 32 vCPUs (AMD EPYC).", "ωB97X-D3(BJ) relaxation of a complex, its vibrations, and single points in four functionals, in PySCF (38 atoms): 7,994 s on 32 vCPUs (AMD EPYC)."]}